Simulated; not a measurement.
{"reaction": "MoF6 + H → MoF5 + HF", "what": "Abstraction in the gas: H takes F from Mo.", "about": "One reaction of two uncharged molecules in the gas. The first is a precursor for atomic layer or chemical vapour deposition, a fragment of one or the product of its earlier exchanges, and the other a co-reactant, etchant, by-product or radical that it may meet. Such reactions run where doses overlap, and are only analogues of those on a surface. The reaction was listed by rule, so the same pair may react faster in another way, and its molecules may never have been made. Each is taken as a monomer, though some, such as BH3 and many of Al's, dimerise. Formulas show which atoms are joined, and no multiple bonds.", "method": {"program": "PySCF 2.15.1, in Gaussian basis sets with density fitting. Elements beyond Kr have scalar-relativistic core potentials, and lighter ones no relativity.", "search": "The learned potential OrbMol-v2 searched each molecule's shapes, conformers and spins. It sought the path from random guesses with the bonds half made, and by drawing the free molecules together, and followed each saddle down on both sides. Isomers of one complex are taken to interconvert freely.", "structures": "The lowest few forms of each molecule and the lowest path's saddles were relaxed in ωB97X-D3(BJ), in def2-TZVP with def2-SVP on C and H. So were that path's intermediates, and the reactants' complex and the deepest one where the potential binds them by over 34 kJ/mol, in one whole spin. That functional also gave the harmonic vibrations (by finite differences), the dipoles, the Mayer bond orders and the Hirshfeld charges, whose free atoms are spherical, spin-restricted Hartree–Fock ones.", "energies": "Single points on those structures in def2-TZVPD, with no counterpoise correction. ωB97M-V is the main method, and each molecule has the spin that is lowest in it. Open shells are unrestricted, and so is a singlet saddle, pair's complex or molecule with a partly filled d shell, where ωB97X-D3(BJ) finds that lower. Those states were tested for stability only in that functional, from which the others start. The d⁰ molecules of Cr, Ru and Os were tested too, unless a doubt says otherwise, but are taken as open shells only where all four functionals prefer that by 8 kJ/mol or more, since exact exchange favours it. Other singlet molecules are restricted and untested. r²SCAN has no exact exchange, and usually puts barriers too low. Spin–orbit coupling is left out, but for the levels of free O, OH and halogen atoms, which are from separate first-order PBE0 runs in our DFT code.", "CCSD(T)": "On restricted Hartree–Fock orbitals with a frozen core, in def2-TZVPP, plus MP2's change on going to def2-QZVPP. It isn't extrapolated to a complete basis. Transition metals' outer s and p shells, and the d shells of Ga to Br and In to I, are correlated in these valence bases with no counterpoise correction, which overbinds their saddles and complexes (by up to 26 kJ/mol, or 39%, in a few tests in MP2).", "thermal_terms": "Ideal gases at 1 bar, of rigid rotors with unscaled harmonic vibrations, each in one conformer. The entropy of modes under about 100 cm⁻¹ is damped by Grimme's formula. All the methods share these terms.", "rates": "Transition-state theory from the free reactants over each saddle, with Eckart's tunnelling. That is in series with their meeting, as hard spheres 5 Å across, and with the products' parting, by detailed balance with such a meeting (or for a single product, with its falling apart at kT/h). They're forward rates, in the limit of high pressure, with any complex in a steady state. An error of 10 kJ/mol changes one eightfold at 300 °C. The shared entropies' error can be tenfold too, and isn't in the spread."}, "known_errors": ["Against measurements on small molecules, ωB97M-V missed three of our five marks. Its reaction enthalpies are off by 7 kJ/mol on average (8%) in 27 cases with no transition metal, which passed, and by 20 (24%) in 14 with one, which missed. Its 16 rates of abstraction are off threefold on average, which passed. Its 12 other rates are off twentyfold, and their changes between like cases by 106%, which missed. The worst are its only two of transition metals: Ti(NMe2)4 with NH3 is ten million times too slow, for no known reason, and Fe(CO)4 with H2, which changes spin, 20,000 times too fast. Its 20 activation energies are off by 7 kJ/mol (42%), which missed. In that order CCSD(T), which lacks that Ti case, is off by 6%, 16%, elevenfold, eightfold and 21%. Four more cases have no calculated rate. Nearly all the rates are of silanes and germanes, and none is of Mo, W, Ru, Rh or Ir, nor of an exchange between centres, a silylation, an addition to an oxo or a transfer of O.", "In 47 random cases with a rate, most of them small, a separate search from other random starts gave one over ten times higher in 1 (2%), by 300,000 times, and over ten times lower in 2.", "DFT refines only the potential's lowest saddle for a stage, unless that fails. "], "molecules": {"MoF6": {"spin": "singlet", "reacting_bonds": ["Mo–F 1.82 Å, order 0.97"], "charges_e": ["Mo +1.15"], "dipole_D": 0.0, "symmetry_number": 24}, "H": {"spin": "doublet", "dipole_D": 0.0, "symmetry_number": 1}, "MoF5": {"spin": "doublet", "charges_e": ["Mo +1.08"], "dipole_D": 0.73, "symmetry_number": 2}, "HF": {"spin": "singlet", "reacting_bonds": ["H–F 0.93 Å, order 0.97"], "dipole_D": 1.9, "symmetry_number": 1}}, "reaction_enthalpy_at_298_K_kJ_mol": {"ωB97M-V": -217.0, "PW6B95-D3(BJ)": -206.9, "PBE0-D3(BJ)": -196.6, "r²SCAN-D4": -141.6, "CCSD(T)": -213.4, "range": "75.4 kJ/mol, 39% of their mean size", "signs": "agree"}, "of_which_zero_point_kJ_mol": 15.2, "reaction_entropy_at_298_K_J_mol_K": 72.6, "ωB97M-V_reaction_free_energy_at_1_bar_kJ_mol": {"100 °C": -243.9, "200 °C": -250.5, "300 °C": -256.9, "400 °C": -262.9}, "paths": [{"whole_spin": "doublet", "tries": 264, "path": "The lowest found. A lower one may exist.", "stages": [{"saddle_between": "the reactants' complex and the products' complex, by descents in DFT", "imaginary_mode_cm-1": "1545i", "enthalpy_over_the_free_reactants_at_298_K_kJ_mol": {"ωB97M-V": 35.1, "PW6B95-D3(BJ)": 21.0, "PBE0-D3(BJ)": 21.0, "r²SCAN-D4": 8.8, "CCSD(T)": 47.4, "range": "38.6 kJ/mol, 145% of their mean size", "signs": "agree"}, "of_which_zero_point_kJ_mol": 3.3, "entropy_at_298_K_J_mol_K": -69.5, "parting": ["Mo–F 1.87 Å, order 0.80"], "forming": ["H–F 1.63 Å, order 0.10"], "other_bonds_between_the_two": ["Mo–H 2.84 Å, order 0.20"], "charge_on_the_first_reactants_atoms_e": -0.11, "spin_on_them": 0.35, "structure_Å": "Mo 0.00 0.00 0.00; F -1.44 1.13 -0.37; F -1.19 -1.37 0.12; F 0.24 -0.33 -1.78; F 1.08 1.46 -0.10; F -0.32 0.40 1.76; F 1.40 -1.09 0.39; H -2.02 1.71 1.04"}], "lowest_complexes_found": [{"what": "the products' complex", "enthalpy_over_the_free_reactants_at_298_K_kJ_mol": {"ωB97M-V": -254.5, "PW6B95-D3(BJ)": -240.6, "PBE0-D3(BJ)": -227.4, "r²SCAN-D4": -181.7, "range": "72.8 kJ/mol, 32% of their mean size", "signs": "agree"}, "entropy_at_298_K_J_mol_K": -53.9, "parting": ["Mo–F 2.38 Å, order 0.21"], "forming": ["H–F 0.94 Å, order 0.92"], "charge_on_the_first_reactants_atoms_e": -0.26, "spin_on_them": 1.0}, {"what": "the reactants' complex", "enthalpy_over_the_free_reactants_at_298_K_kJ_mol": {"ωB97M-V": 0.9, "PW6B95-D3(BJ)": 0.6, "PBE0-D3(BJ)": 0.6, "r²SCAN-D4": 0.8, "range": "0.3 kJ/mol, of values near zero", "signs": "too near zero to tell"}, "entropy_at_298_K_J_mol_K": -37.4, "parting": ["Mo–F 1.82 Å, order 0.97"], "forming": ["H–F 3.51 Å, order 0.00"], "charge_on_the_first_reactants_atoms_e": 0.0, "spin_on_them": 0.01}]}], "rates": {"°C": [100, 200, 300, 400], "log10_rate_constant_cm3_per_molecule_and_s": {"ωB97M-V": [-14.2, -13.3, -12.6, -12.1], "PW6B95-D3(BJ)": [-12.3, -11.8, -11.4, -11.0], "PBE0-D3(BJ)": [-12.3, -11.8, -11.3, -11.0], "r²SCAN-D4": [-10.8, -10.5, -10.3, -10.1], "CCSD(T)": [-15.9, -14.6, -13.7, -13.0], "range": [5.1, 4.1, 3.4, 2.9]}, "ωB97M-V_log10_chance_per_collision": [-5.6, -4.7, -4.1, -3.6], "ωB97M-V_limited_at_300_°C_by": "a saddle", "ωB97M-V_tunnelling_factor_at_the_highest_saddle": [5.3, 2.7, 1.9, 1.6]}, "run_times": ["search over shapes, conformers and spins, with the learned potential OrbMol-v2, 3 runs (2 to 7 atoms): 12 to 24 s each on 4 vCPUs (AMD EPYC).", "ωB97X-D3(BJ) relaxations and vibrations, and single points in four functionals, in PySCF (7 atoms): 222 s on 8 vCPUs (Intel Xeon).", "ωB97X-D3(BJ) relaxations and vibrations, and single points in four functionals, in PySCF, 2 runs (1 to 2 atoms): 3 to 10 s each on 4 vCPUs (AMD EPYC).", "ωB97X-D3(BJ) relaxations and vibrations, and single points in four functionals, in PySCF (6 atoms): 1,001 s on 16 vCPUs (AMD EPYC).", "search for a reaction's path, with the learned potential OrbMol-v2, 2 runs (8 atoms): 120 to 136 s each on 16 vCPUs (AMD EPYC, Intel Xeon).", "ωB97X-D3(BJ) saddle search and vibrations, and single points in four functionals, in PySCF (8 atoms): 1,632 s on 8 vCPUs (Intel Xeon).", "ωB97X-D3(BJ) relaxation of a complex, its vibrations, and single points in four functionals, in PySCF, 2 runs (8 atoms): 609 to 631 s each on 8 vCPUs (Intel Xeon).", "CCSD(T) in a triple-zeta basis, and MP2 in that and a quadruple-zeta one, in PySCF, 3 runs (6 to 8 atoms): 585 to 7,782 s each on 16 vCPUs (AMD EPYC).", "CCSD(T) in a triple-zeta basis, and MP2 in that and a quadruple-zeta one, in PySCF, 2 runs (1 to 2 atoms): 2 to 4 s each on 4 vCPUs (AMD EPYC)."]}